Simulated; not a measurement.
{"what": "One He atom of 25 eV hits a rearranged form of bare β-Si₃N₄(0001), along the normal, as an ion from a plasma would", "aimed_at": "point 1 of an evenly scattered sequence", "series": "Other records change one of the energy, the projectile, the angle, the aim and the surface.", "method": "Born–Oppenheimer dynamics on r²SCAN forces from plane-wave PAW DFT in VASP, at a cutoff of 400 eV, with the PAW files Si_GW, N_GW_new, H_GW and He_GW, the Γ point, Gaussian smearing of 0.08 eV and no dipole correction. Our script moved the atoms by velocity Verlet, with a varying time step. The slab was relaxed in r²SCAN, to forces of 0.02 eV/Å, and starts at rest, with no thermal or zero-point motion. The He arrives as a neutral atom with 25 eV far from the surface, and stands for an ion that has been neutralised on its way in. The atoms at the slab's back are on weak springs, with friction and a mass of at least 16 daltons, so that they take up the shock as a deep solid would. Atoms over 4.9 Å to the side of the first contact have a weaker friction, which takes up what would have spread sideways, unless the projectile has touched them or they're off their sites. Spin-polarised states are tried as atoms come loose. They're also tried every 70 steps while a bond is broken. If a trial's state is lower, and the atom or group that gains the moment is loose, that gets the difference back as motion, having been pulled back by too high a state. Otherwise the difference is lost. Whatever comes clear of the slab is taken out of the cell, and its energy is corrected for the rest of its way by calculating it and the slab apart. The run ends 60 fs after the last atom had 1 eV or was on its way out, or at a limit of time or steps. It goes on for up to 510 fs after the hardest collision while a halogen, or a projectile heavier than He, is driven in and most of the energy is potential, since it may then rebound. If a bond has changed, an atom other than H is over 2 Å from its place, or the slab has gained or lost an atom, it's then relaxed with its back held, which is a sudden quench.", "surface": "The slab was cut from the bulk crystal, with five atomic planes. Its lowest layers are held at the bulk's places, and their cut bonds are capped with H. Its top was annealed with the learned potential PET-MAD-S 1.6, and r²SCAN+rVV10 then chose among several forms. This is the cleaved face, whose threefold Si and twofold N atoms have states in the gap. The crystal's own narrow channels run straight through the slab, to its held back. All that, and any count in its name, describes the surface as it was first made. A further search with nothing added, on learned potentials and then in DFT, found a rearranged form, which is the start here. Its energy against the first, in eV a cell, is -1.51 in r²SCAN+rVV10, -1.93 in RPBE and -1.71 in rev-vdW-DF2. Back bonds broken: 3 Si–N. New ones: 9 Si–N. Pairs of tetrahedra that share an edge, which may be unusually reactive: 9, against 0 at first. A real surface needn't have this form. The cell is Si₄₅N₆₀H₁₈, over 150 Å², and 7.5 Å thick. Here only 60 atoms count as its back, and the rest are free.", "known_errors": "This is one trajectory, and no yield or mean. The first collision changes smoothly with the aim and the energy, but what leaves and what damage stays can change wholly with a shift of a few tenths of an Å, as a real surface's vibrations would bring. The surface is undamaged, where one under a plasma is soon disordered. The electrons stay in their ground state, so an ion's neutralisation energy and any heating of the electrons are left out. Along the part of its path that lies no more than 1 Å outside the slab, Lindhard and Scharff's formula puts the projectile's loss to them at 2.6 eV (11% of its energy), which is only a rough guide for so slow an atom, and ignores the slab's gap, which should lessen it. The usual cells' sizes and frictions were tested with the learned potential NEP89 and a ZBL repulsion, on 780 impacts of Ar at 25 to 75 eV on 13 surfaces, against cells of about 800 to 1,500 atoms, which for the amorphous ones were wider but no deeper. The projectile's fate was the same in 97%, and the energy that it kept differed by a mean 0.4% of the impact's. Where either cell lost an atom off its top, both lost as many in about 70%. The counts of broken bonds differed by 28% of their mean. This sort of impact hasn't been checked against measurements.", "depths": "Depths count down from the host's top, which is the highest atom of its own elements in the slab at rest, outside any loose molecule, and are negative above that. Bonds are judged by distance.", "first_atoms_near_the_line_of_flight_in_r²SCAN": [{"atom": "N", "depth_Å": 0.78, "off_the_line_by_Å": 1.78, "bonded_to": "3 Si", "its_shortest_bond_Å": 1.73, "Bader_charge_e": -2.25}, {"atom": "Si", "depth_Å": 1.86, "off_the_line_by_Å": 0.46, "bonded_to": "4 N", "its_shortest_bond_Å": 1.73, "Bader_charge_e": 3.04}, {"atom": "N", "depth_Å": 1.71, "off_the_line_by_Å": 1.51, "bonded_to": "3 Si", "its_shortest_bond_Å": 1.77, "Bader_charge_e": -2.27}, {"atom": "N", "depth_Å": 1.88, "off_the_line_by_Å": 1.54, "bonded_to": "3 Si", "its_shortest_bond_Å": 1.77, "Bader_charge_e": -2.28}], "outcome_in_r²SCAN": "The He is reflected, and keeps 16.52 eV (66.1% of its energy). Nothing else leaves within 106 fs. No bond is left broken or new.", "the_trajectory_in_r²SCAN": {"fs": 106, "steps": 124, "the_projectile's_greatest_depth_Å": 1.41, "its_closest_approaches_Å": {"N": 1.34, "Si": 0.89}, "what_came_clear": [{"what": "He", "through": "the top", "clear_after_fs": 44, "kinetic_energy_far_away_eV": 16.52, "degrees_from_the_normal": 53, "turned_by_degrees": 127, "cost_of_the_rest_of_its_way_when_taken_out_eV": -0.01}], "greatest_kinetic_energy_of_one_of_the_slab's_atoms_eV": {"Si": {"in_the_trajectory": 3.48, "from_a_head-on_collision_of_two_free_atoms": 10.92}, "N": {"in_the_trajectory": 1.31, "from_a_head-on_collision_of_two_free_atoms": 17.29}}, "where_the_energy_is_at_the_end_eV": {"the_motion_of_all_that_left": 16.52, "the_motion_of_all_that_stayed": 3.37, "potential_energy": 3.05, "taken_up_by_friction": 2.08, "lost_by_the_total's_error": -0.01}, "some_steps": {"columns": ["fs", "the projectile's depth, Å", "its kinetic energy, eV", "its nearest atom, Å", "the slab's kinetic energy, eV", "the potential energy, eV"], "rows": [[0.4, -1.42, 24.97, "N 2.83", 0.0, 0.03], [2.2, -0.77, 24.81, "N 2.36", 0.0, 0.19], [4.1, -0.13, 24.09, "N 2.00", 0.0, 0.91], [6.0, 0.51, 21.91, "Si 1.43", 0.02, 3.05], [8.4, 1.18, 9.45, "Si 0.90", 0.62, 15.0], [8.9, 1.26, 7.62, "Si 0.89", 1.15, 16.33], [11.3, 1.41, 11.76, "Si 1.29", 3.94, 9.27], [13.9, 1.37, 15.24, "Si 1.58", 4.11, 5.63], [21.0, 1.07, 14.17, "N 1.48", 3.16, 7.62], [28.6, 0.48, 15.27, "N 1.81", 3.69, 5.91], [35.6, -0.66, 16.43, "N 2.70", 2.99, 5.32], [42.5, -1.82, 16.5, "N 3.01", 3.35, 4.74], [83.7, null, null, null, 3.4, 3.65]]}}, "the_hardest_collision": {"about": "The step with the greatest force on the projectile, before anything had left. Its potential energy counts from the slab at rest and the projectile far away, and is a single point in each method on r²SCAN's structures.", "fs": 8.9, "depth_Å": 1.26, "nearest_atom": "Si", "distance_Å": 0.89, "the_projectile's_kinetic_energy_eV": 7.62, "potential_energy_eV": {"r²SCAN": 16.33, "r²SCAN+rVV10": 16.3, "PBEsol": 16.24, "RPBE": 16.91}, "the_methods'_spread": "0.67 eV, which is 3% of the impact's energy"}, "starting_structure": {"about": "36 atoms at and beneath the first contact, relaxed in r²SCAN. All places are in Cartesian Å, with x and y from the aim, and z from the host's top. The line of flight crosses x = y = 0 at z = 1.99.", "cell": [[-6.579, 11.395, 0.0], [-13.158, 0.0, 0.0], [0.0, 0.0, 21.5]], "r²SCAN_gap_on_these_k-points_eV": 3.24, "atoms": ["N 0.45 -3.38 -0.46", "N 2.87 1.80 -0.53", "N -3.71 -2.00 -0.53", "Si -1.06 3.11 -0.61", "Si 2.79 0.11 -0.66", "N 0.05 1.78 -0.78", "Si 1.53 2.92 -0.90", "N -1.05 -1.08 -1.71", "Si -0.14 0.44 -1.86", "N 1.54 -0.16 -1.88", "Si -2.77 -1.41 -1.93", "Si 3.81 2.39 -1.93", "Si -0.09 -2.56 -1.94", "N -3.85 -0.08 -1.99", "N 2.73 3.72 -1.99", "N -1.28 -3.78 -2.19", "N -1.28 3.81 -2.19", "N -0.73 1.16 -3.36", "Si 2.56 -2.91 -3.39", "Si -4.02 0.89 -3.39", "N 0.87 -2.59 -3.40", "N 3.31 1.48 -3.40", "N -3.27 -2.32 -3.40", "N 3.35 -1.38 -3.42", "N -3.23 2.42 -3.42", "Si 2.35 0.03 -3.44", "Si -1.55 2.71 -3.44", "Si -0.40 0.30 -4.86", "N 1.32 0.12 -4.86", "N -1.08 -1.29 -4.86", "Si -0.04 -2.67 -4.86", "Si -2.79 -1.50 -4.86", "N -3.49 0.09 -4.86", "N -1.06 3.53 -4.86", "N -0.85 1.14 -6.31", "Si 2.27 0.09 -6.31"]}, "run_times": ["r²SCAN relaxation in VASP (123 atoms): 603 s on 32 vCPUs (Intel Xeon).", "single points of a free atom or molecule in VASP, in several spin states (r²SCAN) (1 atoms): 33 s on 16 vCPUs (AMD EPYC).", "a leg of a r²SCAN trajectory in VASP (124 atoms): 4,411 s on 32 vCPUs (AMD EPYC).", "single points in VASP (r²SCAN, r²SCAN+rVV10, PBEsol, RPBE), 2 runs (123 to 124 atoms): 246 to 284 s each on 32 vCPUs (AMD EPYC).", "single points of a free atom or molecule in VASP, in several spin states (r²SCAN, r²SCAN+rVV10, PBEsol, RPBE) (1 atoms): 79 s on 16 vCPUs (AMD EPYC).", "r²SCAN single point in VASP, with Bader's charges by critic2 (123 atoms): 191 s on 32 vCPUs (Intel Xeon)."]}